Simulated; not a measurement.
{"formula": "Fr2TlPdF6", "space_group": "Fm-3m", "property": "altermagnetism and spin splitting", "method": {"name": "r²SCAN", "program": "dft", "known_error": "Its classing of a given order agreed with a second analysis for all 137 antiferromagnets in our tests, so it is as sure as the calculated order and structure."}, "notes": ["These values belong to the calculated collinear order, which may well not be the real one, and another order would have others.", "The values leave out spin–orbit coupling.", "The remaining notes are on the crystal's structure and ground state.", "Nearly all the compounds of Fr from which the hull is built are copies of like elements' compounds, so a missing competing phase is likelier than usual.", "r²SCAN can choose the wrong magnetic order, or give one to a crystal that really has none."], "caution": "The crystal's structure or ground state is in some doubt; see the notes after the results.", "structure": {"cell": {"a": 9.345}, "sites": [["Fr", "8c", 0.25, 0.25, 0.25], ["Tl", "4a", 0, 0, 0], ["Pd", "4b", 0.5, 0.5, 0.5], ["F", "24e", 0.2804, 0, 0]], "relaxed_in": "r²SCAN", "starting_structure": "a guess, made by putting other elements into another crystal's structure, with its cell estimated from like compounds, by learned potentials and a fit to DFT's volumes"}, "values": {"is_altermagnet": false, "largest_spin_moment_within_a_sphere_μB": 0.61}, "ground_state": {"method": "r²SCAN", "program": "dft", "energy_above_hull_meV_per_atom": 18, "magnetic_order": "antiferromagnetic", "kind_of_order_is_decided_in_this_method": false}, "notes_on_the_results": {"notes": ["In the calculated order, spins are opposed in 2/3 of the Pd–Pd pairs at 6.61 Å and in none at 9.35 Å. The real crystal's pattern can be another.", "It isn't an altermagnet, since a translation takes one spin's atoms to the other's, which makes the two spins' bands the same at every k-point. None of the orders that were searched is one.", "The remaining notes are on the crystal's structure and ground state.", "The magnetic order is undecided, since the lowest states are too close to rank with confidence.", "A distortion to a lower symmetry strains the crystal by up to 2.4% and shifts atoms by up to 0.09 Å, which is averaged out in the structure that is given.", "Without a U, the gap in r²SCAN of a compound with moments on an open d shell can be several times too narrow."]}}